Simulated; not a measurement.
{"series": "Pairs of N on a site of O with a defect on a site of Hf in polar Hf0.5Zr0.5O2 with its cations ordered, at the charge 0", "what_changes": "the partner", "about": "These values are gathered from the members' own records, and the series may have further members that aren't given here. A pair of members is compared in the methods that have both. The methods disagree on it if two put it in opposite orders, each by more than any stated margin, and it's otherwise too close to tell if one is within that margin. Signs are counted likewise. A percentage is null where the mean size is within the margin. Agreement between methods doesn't show that they're right.", "quantities": [{"quantity": "the relaxation volume, in Å³", "methods_and_checks": ["Plane-wave PAW DFT, from supercells' stresses, with each method on its own lattice. Against measurements, and as a share of their mean size, HSE06 missed the volumes of 12 dopants in Si, Ge, GaAs and diamond by 20% on average, the pressure shifts of 16 levels in Si, Ge, GaAs and InP by 19%, and the traceless dipoles of 6 defects in Si and diamond by 26%, with every clear sign right. Most of those levels' shifts are largely the band's own. No other host was checked, and so no oxide or nitride."], "members": [{"member": "La on a site of Hf", "HSE06": 14.4, "DD-r²SCAN": 14.5, "r²SCAN": 14.7}, {"member": "Sc on a site of Hf", "HSE06": 4.2, "DD-r²SCAN": 4.3, "r²SCAN": 4.5}, {"member": "Sr on a site of Hf", "HSE06": 16.6, "DD-r²SCAN": 16.3, "r²SCAN": 16.7}, {"member": "Ta on a site of Hf", "HSE06": -1.8, "DD-r²SCAN": -1.6, "r²SCAN": -1.5}, {"member": "W on a site of Hf", "HSE06": 1.8, "DD-r²SCAN": 1.7, "r²SCAN": 1.8}], "agreement": {"margin": 0.7, "all methods": {"on_each_member's_sign": {"agree": 5, "disagree": 0}, "on_each_pair's_order": {"agree": 10, "disagree": 0}}, "DD-r²SCAN against HSE06": {"on_each_member's_sign": {"agree": 5, "disagree": 0}, "on_each_pair's_order": {"agree": 10, "disagree": 0}, "mean_difference": 0.0, "mean_absolute_difference_as_percent_of_the_mean_size": 2.1, "mean_absolute_difference_in_changes_between_members_as_percent_of_their_mean_size": 2.4}, "r²SCAN against HSE06": {"on_each_member's_sign": {"agree": 5, "disagree": 0}, "on_each_pair's_order": {"agree": 10, "disagree": 0}, "mean_difference": 0.2, "mean_absolute_difference_as_percent_of_the_mean_size": 2.6, "mean_absolute_difference_in_changes_between_members_as_percent_of_their_mean_size": 1.6}}}]}